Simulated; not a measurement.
{"material": "Fm-3m GeTe(100) on Fm-3m PbSe(100)", "family": "junctions of semiconductors and insulators", "design": {"substrate": "PbSe", "film": "GeTe Fm-3m", "fit": 1}, "method": "One abrupt interface between two stoichiometric slabs in vacuum, at 0 K, with the film strained to the substrate. Indices are on the axes of each space group's standard setting. Each crystal was relaxed beforehand in r²SCAN+rVV10 in VASP. The learned potential PET-MAD ranked its faces and endings, and with D3 chose the arrangement, and but for magnetic metals and some other magnets set the film's thinning and inner displacements and each slab's far face, which DFT holds as they are. r²SCAN+rVV10 in our DFT code (PAW, 480 eV, dipole correction) relaxed up to 6 Å on each side of the interface, and the same atoms of each slab alone, for up to three pairs of endings. The values are those of the pair with the highest work of separation less the cost of its two cuts, which is the potential's less what the bare slabs gain in DFT. Band edges are those of the unstrained bulk crystals in HSE06, plus any spin–orbit shift, lined up by the atoms' potentials in each slab's middle, and followed to the interface along any field there. The spin–orbit shifts of PbSe and GeTe are HSE06's own, on that build. They're how far the whole zone's edges move, against the mean potential, when the coupling is turned on.", "check_against_measurements": {"summary": "The valence offsets were compared with published measurements on 103 pairs, whatever face was measured, and the conduction offsets on 40, many of them derived from measured gaps. They were 0.91 and 0.93 eV off (root mean square). Half of the valence offsets were within 0.38 eV, but 19 missed by over 1 eV, and the worst by 3.9 eV. Sorted afterwards, those with a face that is said to be made neutral by a partly filled plane, or with a warning of a field, did no better than predicting no change, and those with a gap of over 6 eV were about 1.2 eV off. The work and the dipole are unchecked. About a fifth of the library was added after this comparison: most of its magnets, ordered alloys and semimetals, every crystal of over 24 atoms, and those with Pr, Nd or a noble gas.", "properties": {"valence offset": {"bar": "missed, with a mean error in a change of 0.92 eV, against a bar of 0.35 and 1.76 for predicting no change", "least_change_taken_as_resolved": "0.95 eV"}, "conduction offset": {"bar": "missed, with a mean error in a change of 0.70 eV, against a bar of 0.35 and 1.42 for predicting no change", "least_change_taken_as_resolved": "0.95 eV"}}}, "known_limit": "Our DFT code often warns that a k-mesh, which is shifted off Γ, lacks the crystal's symmetry. For 107 bulk crystals with that warning, the HSE06 gaps were within 0.1 eV of VASP's. Its effect on the slabs is untested.", "warnings": ["Nothing tests how far the two crystals would react in time, or whether this interface could be grown. Other faces, endings or oxygen contents can give very different values."], "caution": "Some of these results are doubtful; see the notes after them.", "substrate": {"formula": "PbSe", "space_group": "Fm-3m", "lattice_lengths_A": [6.145, 6.145, 6.145], "face": "(100)", "cells_in_the_ending": 1, "outer_planes_before_relaxing": "PbSe, PbSe at 3.1 Å", "on_the_relaxed_bare_face": "each element's outermost atom lies at a depth of 0.0 Å for Se and 0.0 Å for Pb", "hse06_gap_eV": 0.15, "r2scan_rvv10_gap_without_spin_orbit_coupling_eV": 0.57, "spin_orbit_coupling_included": true, "bare_ionisation_energy_eV": 4.46, "bare_electron_affinity_eV": 4.3}, "film": {"formula": "GeTe", "space_group": "Fm-3m", "lattice_lengths_A": [5.945, 5.945, 5.945], "face": "(100)", "cells_in_the_ending": 1, "outer_planes_before_relaxing": "GeTe, GeTe at 3.0 Å", "on_the_relaxed_bare_face": "each element's outermost atom lies at a depth of 0.0 Å for Te and 0.2 Å for Ge", "note": "The lattice lengths are the unstrained crystal's, and the bare levels the strained film's.", "hse06_gap_eV": 0.26, "r2scan_rvv10_gap_without_spin_orbit_coupling_eV": 0.12, "spin_orbit_coupling_included": true, "bare_ionisation_energy_eV": 4.36, "bare_electron_affinity_eV": 4.09}, "fit": "1 cell of GeTe(100) on 1 of PbSe(100), with [01-1] along [011], in 18.9 Å² and 32 atoms; the film is strained by +3.4% and +3.4% in the plane and −0.2% along its normal", "values": {"valence_offset_eV": null, "conduction_offset_eV": null, "work_of_separation_J_per_m2": 0.6, "shortest_distance_across_A": 2.88, "interface_dipole_eV": null, "alignment": null}, "standard_errors": {"valence_offset_eV": null, "conduction_offset_eV": null, "interface_dipole_eV": null}, "definitions": {"valence_offset_eV": "The film's valence edge less the substrate's.", "conduction_offset_eV": "The film's conduction edge less the substrate's.", "work_of_separation_J_per_m2": "The energy to part the interface into two relaxed slabs, with the film still strained.", "shortest_distance_across_A": "The shortest distance between an atom of the substrate and one of the film.", "interface_dipole_eV": "How far joining raises the film's levels against the substrate's, from where a common vacuum level puts them.", "standard_errors": "Rough allowances for tied endings, a field in a slab, charge in r²SCAN's bands or a semimetal's gap on the k-mesh. They aren't statistical, and leave out the method's own error."}, "search": ["the learned potential PET-MAD, with D3's dispersion, relaxed 32 placings, and has a work of separation of 0.59 J/m² for this one", "PbSe ends, before relaxing and in one cell of its face, in PbSe, PbSe at 3.1 Å", "GeTe ends, before relaxing and in one cell of its face, in GeTe, GeTe at 3.0 Å"], "other_endings": [], "bonding": "shortest distance across 2.88 Å (Ge–Se, the film's atom first); contacts within 1.17 times their covalent radii and 0.7 Å of both atoms' shortest: Te–Pb 5.3 per nm² at 3.17 Å", "structure": {"cell_A": [[4.345, 0.0, 0.0], [0.0, 4.345, 0.0], [0.0, 0.0, 60.48]], "symbols": "Pb Se Pb Se Pb Se Pb Se Pb Se Pb Se Pb Se Pb Se Ge Te Ge Te Ge Te Ge Te Ge Te Ge Te Ge Te Ge Te", "substrate_atoms": 16, "positions_from_the_learned_potential_A": [[2.17, 2.17, 7.47], [4.34, 4.34, 7.45], [4.34, 4.34, 10.35], [2.17, 2.17, 10.35], [2.17, 2.17, 13.56], [0.0, 0.0, 13.56], [0.0, 0.0, 16.63], [2.17, 2.17, 16.63], [2.17, 2.17, 19.7], [0.0, 0.0, 19.7], [0.0, 0.0, 22.77], [2.17, 2.17, 22.77], [2.17, 2.16, 25.92], [4.34, 4.33, 25.83], [4.34, 4.34, 28.9], [2.17, 2.11, 28.95], [4.33, 0.09, 52.89], [2.16, 1.91, 53.03], [2.16, 2.22, 50.24], [4.34, 4.09, 50.14], [4.33, 4.27, 46.99], [2.16, 2.09, 46.99], [2.16, 2.09, 44.03], [4.33, 4.27, 44.03], [4.33, 4.27, 41.06], [2.16, 2.09, 41.06], [2.16, 2.09, 38.09], [4.33, 4.27, 38.09], [4.34, 0.06, 35.06], [2.17, 1.9, 34.97], [2.16, 2.18, 32.08], [4.34, 4.02, 32.11]], "relaxed_positions_A": [[2.17, 2.17, 7.47], [4.34, 4.34, 7.45], [4.34, 4.34, 10.35], [2.17, 2.17, 10.35], [2.17, 2.17, 13.56], [0.0, 0.0, 13.56], [0.0, 0.0, 16.63], [2.17, 2.17, 16.63], [2.17, 2.17, 19.7], [0.0, 0.0, 19.7], [0.0, 0.0, 22.77], [2.17, 2.17, 22.77], [2.17, 2.19, 25.86], [4.34, 4.32, 25.81], [4.34, 4.4, 28.86], [2.17, 2.13, 29.01], [4.34, -0.02, 52.7], [2.17, 1.79, 52.84], [2.17, 2.1, 50.05], [4.34, 3.98, 49.95], [4.34, 4.16, 46.81], [2.17, 1.98, 46.81], [2.17, 1.98, 43.84], [4.34, 4.16, 43.84], [4.34, 4.16, 40.87], [2.17, 1.98, 40.87], [2.17, 1.98, 37.9], [4.34, 4.16, 37.9], [4.34, 0.12, 34.93], [2.17, 1.99, 34.88], [2.17, 2.26, 31.89], [4.34, 4.14, 32.02]], "largest_force_eV_per_A": 0.054}, "notes_on_the_results": {"warnings": ["Spin–orbit coupling may close or invert PbSe's gap, so its edges may be out by a few tenths of an eV.", "In the slab of GeTe, the elements' potentials have shifted from the bulk's by amounts that differ by 0.31 eV, and their mean places its edges.", "Spin–orbit coupling may close or invert GeTe's gap, so its edges may be out by a few tenths of an eV.", "The comparison with measurements had no search of the whole zone, and took every spin–orbit shift from r²SCAN, so it doesn't test how the edges of PbSe and GeTe are found here."], "why_null": "Values of valence_offset_eV, conduction_offset_eV, interface_dipole_eV and alignment that aren't known to be sound are left out."}, "run_times": ["structure search with the learned potential PET-MAD and D3 (32 atoms): 94 s on 16 vCPUs (AMD EPYC).", "r²SCAN+rVV10 potentials and edges of a bulk crystal in our DFT code, 2 runs (2 atoms): 3 to 4 s each on 16 vCPUs (AMD EPYC).", "HSE06 band edges of a bulk crystal in our DFT code, 2 runs (2 atoms): 5 to 6 s each on 16 vCPUs (AMD EPYC).", "r²SCAN+rVV10 relaxation of a slab in our DFT code, 3 runs (16 to 32 atoms): 19 to 108 s each on 16 vCPUs (AMD EPYC, Intel Xeon).", "r²SCAN+rVV10 single point of a slab in our DFT code, 3 runs (16 to 32 atoms): 12 to 45 s each on 16 vCPUs (AMD EPYC).", "HSE06 band edges of PbSe, at listed points and over the zone, in our DFT code (2 atoms): 9 s on 16 vCPUs (Intel Xeon).", "HSE06 band edges of PbSe over the zone, without and with spin–orbit coupling, each started from r²SCAN, in our DFT code (2 atoms): 41 s on 16 vCPUs (Intel Xeon).", "HSE06 band edges of GeTe, at listed points and over the zone, in our DFT code (2 atoms): 10 s on 16 vCPUs (AMD EPYC).", "HSE06 band edges of GeTe over the zone, without and with spin–orbit coupling, each started from r²SCAN, in our DFT code (2 atoms): 27 s on 16 vCPUs (Intel Xeon)."]}